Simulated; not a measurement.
{"formula": "Sr2VN3", "space_group": "Cmce", "property": "effective masses", "method": {"name": "r²SCAN without spin–orbit coupling or phonons, as the bare bands' conductivity masses, averaged over each edge's carriers at 300 K", "program": "The DFT code and BoltzTraP2 26.3.1", "known_error": "In our tests against HSE06 with spin–orbit coupling, r²SCAN's mean masses were 8% off for the electrons of 12 semiconductors and 13% off for the holes of nine, which were mostly too light."}, "notes": ["A carrier's mass is the harmonic mean over directions.", "The distance to the next band is the least at one k-point, among the states within 0.1 eV of the edge.", "The remaining notes are on the crystal's structure and ground state.", "The gap in r²SCAN is typically 20 to 30% too narrow, by our tests."], "values": {"electron_mass_mₑ": 0.79, "electron_masses_by_direction_mₑ": {"along a": 0.36, "along c": 1.4, "along b": 3.6}, "electron_density_of_states_mass_mₑ": 1.1, "effective_density_of_conduction_states_at_300_K_per_cm3": 3e+19, "conduction_bottom_at": "Γ", "distance_to_the_next_conduction_band_eV": 0.13, "hole_mass_mₑ": 1.0, "hole_masses_by_direction_mₑ": {"along a": 0.54, "along c": 1.3, "along b": 3.2}, "hole_density_of_states_mass_mₑ": 2.4, "effective_density_of_valence_states_at_300_K_per_cm3": 9.4e+19, "valence_top_at": "Γ", "distance_to_the_next_valence_band_eV": 0.0}, "structure": {"cell": {"a": 5.702, "b": 11.004, "c": 12.299}, "sites": [["Sr", "8f", 0, 0.0532, 0.1456], ["Sr", "8f", 0, 0.1391, 0.5775], ["V", "8f", 0, 0.2475, 0.3363], ["N", "8e", 0.25, 0.2872, 0.25], ["N", "8f", 0, 0.0893, 0.3664], ["N", "8f", 0, 0.1605, 0.9536]], "relaxed_in": "r²SCAN", "starting_structure": "a guess, made by putting other elements into another crystal's structure, and relaxing or resizing it with learned potentials"}, "ground_state": {"method": "r²SCAN", "program": "dft", "energy_above_hull_meV_per_atom": 0, "magnetic_order": "none"}, "notes_on_the_results": {"notes": ["Two bands meet at the valence top."]}, "run_times": {"this_property": ["r²SCAN single point with band energies, 6 runs (24 atoms, 24 k-points): from 11 s (bands at 34 k-points) to 38 s (bands at 170 k-points) on 16 vCPUs (AMD EPYC), summing to 2.7 min.", "BoltzTraP2, band interpolation and Boltzmann transport (24 atoms, 8 bands, 673 irreducible k-points): 19 s on 4 vCPUs (AMD EPYC).", "Together these used 44 vCPU-minutes."]}}